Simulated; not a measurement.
{"subject": "Diffusion of B along the coincidence interface of Mo(001) with TiN(001)", "series": ["Solutes and the host's own atoms diffusing along the coincidence interface of Mo(001) with TiN(001), in which the moving element changes", "Diffusion of B along interfaces of Mo (bcc), in which the liner or cap changes"], "method": "Plane-wave PAW r²SCAN, at a cutoff of 510 eV, with no spin–orbit coupling, zero-point energy, tunnelling or entropy. The periodic cell has 146 sites and one defect, 8.9 Å from its images. Its size is fixed, as are the atoms at its second interface, 15.0 Å away through the Mo and 8.6 Å on the other side. The perfect crystal's cell has 128 sites, and meshes that are about as dense. A learned potential proposed the defect's forms and the hops between them, some of several atoms at once, from 4.5 Å into the Mo, where heights are negative, to 1.0 Å beyond the interface. The guest wasn't tried on the sites of the TiN or inside that, where it may lie lower. An optimiser of ours then relaxed on r²SCAN's forces the forms that might be lowest, and the forms and saddles of the lowest routes, aiming at 0.03 eV/Å, on 5 k-points and with a Gaussian smearing of 0.25 eV. Those runs had no spin. Hops in which atoms pass from site to site in a ring round the cell were left out. Each relaxed hop was traced from end to end, in steps that move no atom by more than about 1 Å, so a short one may have no points but its ends and its top. No frequencies were calculated. Each energy is a single point on 33 k-points, with a search for lower electronic states, extrapolated from a smearing of 0.15 eV. There the program solves a few k-points and interpolates to the rest, and the search's trials take a coarser mesh. The other methods are such single points on r²SCAN's deciding structures, on 33 k-points, scaled to their own volume of Mo: PBEsol (480 eV, lengths × 0.9932) and RPBE (480 eV, lengths × 1.008). Lengths, charges and moments are r²SCAN's. A route is a chain of hops that carries B on without end, at least partly along the named direction, and its migration barrier is its highest point over that defect's lowest form. Each activation energy counts from the lowest state in its own cell, so where the interface binds the mover it can have a higher one than the crystal and still carry more. An activation energy adds the cost of forming that defect from the lowest state of B in the same cell, with the host's atoms taken from or given to the perfect crystal. B was made to travel only as an interstitial.", "known_errors": "In random cases without a gap, a second search, twice as hard and on another potential, changed the easiest direction's value by 0.03 eV on average (2% of the mean value), and by over 0.1 eV in 4 of 32, and the other direction's by 0.02 eV on average (1% of the mean value), and by over 0.1 eV in 3 of 32. In tests, mostly of metals' grain boundaries, a new search in a cell of about twice the area changed the easiest direction's value by 0.15 eV on average (8% of the mean value), and by over 0.1 eV in 7 of 12, and the other direction's by 0.13 eV on average (6% of the mean value), and by over 0.1 eV in 3 of 11. One ordered boundary or interface at 0 K isn't a real one, which is more disordered and has many routes.", "lab_check": "This sort missed its lab check, of activation energies along wires' interfaces. Differences between liners or caps were off by 0.39 eV, or 128% of their measured size. Real liners and caps are often amorphous, and ours are crystals.", "clean_interface": {"method": "r²SCAN", "surface_cells_of_wire_and_partner": [8, 9], "angle_between_their_shortest_lattice_vectors_deg": 45.0, "wire_strain_percent": 0, "partner_principal_strains_percent": [-0.7, -0.7], "wire_thickness_A": 15.0, "partner_thickness_A": 8.7, "wire_atoms_in_a_full_layer": 8, "wire_atoms_added_at_the_interface": 2, "wires_outer_layers": [{"atoms": 10, "spacing_from_the_partners_first_layer_A": 2.23}], "pairs_across_the_interface": {"Mo-N": {"shortest_A": 2.03, "within_2.7_A": {"pairs_per_nm2": 11.3, "mean_A": 2.19}}, "Mo-Ti": {"shortest_A": 2.56, "within_3.77_A": {"pairs_per_nm2": 46.6, "mean_A": 3.04}}}, "work_of_separation_J_m2": 2.38, "parted_face": "The faces keep the interface's own arrangement or number of atoms, so they aren't both perfect.", "work_of_adhesion_against_a_perfect_face_J_m2": 2.26, "work_of_parting_one_layer_within_the_wire_J_m2": 4.89, "found_by": "learned potentials' searches over translations and the number of the wire's atoms, with the lowest forms relaxed in r²SCAN. The orientation and termination were chosen, and the interface was kept sharp."}, "in_the_perfect_crystal": [{"defect": "B on a site", "searched": {"PET-MAD": {"starts": 5, "forms": 1}, "r²SCAN": {"forms": 1}}, "forms": [{"form": "A", "B": {"neighbours_A": {"Mo": [2.45, 2.46, 2.46, 2.47, 2.63]}, "next_atom_beyond_those_A": 3.0, "Voronoi_volume_A3": 14.9, "from_the_nearest_Mo_site_A": 0.48, "Bader_charge_e": -0.77}, "over_the_lowest_form_eV": {"r²SCAN": 0.0}}], "lowest_form_over_the_lowest_state_of_B_here_eV": {"r²SCAN": 0.35, "PBEsol": 0.19, "RPBE": 0.39}}, {"defect": "B as an interstitial", "searched": {"PET-MAD": {"starts": 18, "forms": 2, "paths": 10}, "r²SCAN": {"forms": 1, "paths": 1}}, "forms": [{"form": "A", "B": {"neighbours_A": {"Mo": [1.98, 1.98, 2.2, 2.2, 2.21, 2.21]}, "next_atom_beyond_those_A": 3.53, "Voronoi_volume_A3": 9.6, "Bader_charge_e": -1.09}, "over_the_lowest_form_eV": {"r²SCAN": 0.0}}], "lowest_form_over_the_lowest_state_of_B_here_eV": {"r²SCAN": 0.0, "PBEsol": 0.0, "RPBE": 0.0}, "main_hops": [{"hop": 1, "between_forms": ["A", "A"], "atoms_that_move_A": [["B", 1.58]], "B_at_the_top": {"neighbours_A": {"Mo": [2.04, 2.04, 2.04, 2.04]}, "next_atom_beyond_those_A": 2.77, "Voronoi_volume_A3": 10.5, "Bader_charge_e": -0.88}, "top_over_its_two_ends_eV": {"r²SCAN": [1.28, 1.28]}, "top_over_the_lowest_form_eV": {"r²SCAN": 1.28}}], "lowest_route_in_any_direction": {"hops_in_a_repeat": 2, "repeat_A": 3.15, "highest_hop": 1, "migration_barrier_eV": {"r²SCAN": 1.28, "PBEsol": 1.24, "RPBE": 1.2}}}], "at_the_interface": [{"defect": "B on a site", "searched": {"PET-MAD": {"starts": 29, "forms": 13}, "r²SCAN": {"forms": 2}}, "forms": [{"form": "A", "B": {"height_A": -1.88, "neighbours_A": {"Ti": [2.49], "Mo": [2.49, 2.49, 2.49, 2.5, 2.6, 2.69, 2.71, 2.71, 2.72]}, "next_atom_beyond_those_A": 3.54, "Voronoi_volume_A3": 13.1, "from_the_nearest_Mo_site_A": 0.05, "Bader_charge_e": -1.15}, "over_the_lowest_form_eV": {"r²SCAN": 0.0}}], "lowest_form_over_the_lowest_state_of_B_here_eV": {"r²SCAN": 0.0, "PBEsol": 0.0, "RPBE": 0.0}}, {"defect": "B as an interstitial", "searched": {"PET-MAD": {"starts": 167, "forms": 74, "paths": 665}, "r²SCAN": {"forms": 14, "paths": 5, "further_tops_looked_at": 6}}, "forms": [{"form": "A", "B": {"height_A": -1.31, "neighbours_A": {"Mo": [2.12, 2.13, 2.31, 2.31, 2.31, 2.31], "Ti": [2.36]}, "next_atom_beyond_those_A": 3.07, "Voronoi_volume_A3": 10.6, "Bader_charge_e": -1.12}, "over_the_lowest_form_eV": {"r²SCAN": 0.0}}, {"form": "B", "B": {"height_A": -1.31, "neighbours_A": {"Mo": [2.12, 2.13, 2.31, 2.31, 2.31, 2.31], "Ti": [2.37]}, "next_atom_beyond_those_A": 3.07, "Voronoi_volume_A3": 10.6, "Bader_charge_e": -1.12}, "over_the_lowest_form_eV": {"r²SCAN": 0.01}}, {"form": "C", "B": {"height_A": -2.56, "neighbours_A": {"Mo": [2.19, 2.19, 2.19, 2.23, 2.23, 2.35, 2.35]}, "next_atom_beyond_those_A": 3.5, "Voronoi_volume_A3": 10.4, "Bader_charge_e": -1.13}, "over_the_lowest_form_eV": {"r²SCAN": 0.12}}, {"form": "D", "B": {"height_A": -1.01, "neighbours_A": {"Mo": [2.19, 2.26, 2.26, 2.34, 2.34, 2.35], "Ti": [2.26]}, "next_atom_beyond_those_A": 2.9, "Voronoi_volume_A3": 10.8, "Bader_charge_e": -1.14}, "over_the_lowest_form_eV": {"r²SCAN": 0.59}}, {"form": "E", "B": {"height_A": -1.01, "neighbours_A": {"Mo": [2.19, 2.26, 2.26, 2.34, 2.34, 2.35], "Ti": [2.26]}, "next_atom_beyond_those_A": 2.89, "Voronoi_volume_A3": 10.7, "Bader_charge_e": -1.14}, "over_the_lowest_form_eV": {"r²SCAN": 0.63}}, {"form": "F", "B": {"height_A": -1.03, "neighbours_A": {"Mo": [2.16, 2.17, 2.22, 2.25, 2.32, 2.39], "Ti": [2.25]}, "next_atom_beyond_those_A": 2.89, "Voronoi_volume_A3": 10.4, "Bader_charge_e": -1.12}, "over_the_lowest_form_eV": {"r²SCAN": 0.75}}, {"form": "G", "B": {"height_A": -1.06, "neighbours_A": {"Mo": [2.13, 2.15, 2.15, 2.27, 2.27, 2.53], "Ti": [2.26]}, "next_atom_beyond_those_A": 2.87, "Voronoi_volume_A3": 10.2, "Bader_charge_e": -1.07}, "over_the_lowest_form_eV": {"r²SCAN": 0.77}}, {"form": "H", "B": {"height_A": -0.11, "neighbours_A": {"N": [1.43]}, "next_atom_beyond_those_A": 2.1, "Voronoi_volume_A3": 11.1, "Bader_charge_e": 0.08}, "atoms_between_sites": ["B", "Mo"], "over_the_lowest_form_eV": {"r²SCAN": 1.04}}], "lowest_form_over_the_lowest_state_of_B_here_eV": {"r²SCAN": 0.15, "PBEsol": 0.08, "RPBE": 0.06}, "main_hops": [{"hop": 1, "between_forms": ["G", "F"], "atoms_that_move_A": [["Mo", 0.69]], "Mo_at_the_top": {"height_A": -1.29, "neighbours_A": {"B": [2.17], "Mo": [2.53, 2.6, 2.64, 2.8, 2.89], "N": [2.54], "Ti": [2.79]}, "next_atom_beyond_those_A": 3.01, "Voronoi_volume_A3": 15.1, "Bader_charge_e": 0.18}, "top_over_its_two_ends_eV": {"r²SCAN": [0.01, 0.03]}, "top_over_the_lowest_form_eV": {"r²SCAN": 0.78}}, {"hop": 2, "between_forms": ["C", "G"], "atoms_that_move_A": [["B", 2.39]], "B_at_the_top": {"height_A": -1.79, "neighbours_A": {"Mo": [2.13, 2.17, 2.2, 2.36, 2.37, 2.48]}, "next_atom_beyond_those_A": 2.94, "Voronoi_volume_A3": 11.6, "Bader_charge_e": -0.92}, "top_over_its_two_ends_eV": {"r²SCAN": [1.34, 0.69]}, "top_over_the_lowest_form_eV": {"r²SCAN": 1.46}}, {"hop": 3, "between_forms": ["H", "E"], "atoms_that_move_A": [["B", 2.03]], "B_at_the_top": {"height_A": -0.54, "neighbours_A": {"N": [1.95], "Mo": [2.16, 2.23, 2.43, 2.45], "Ti": [2.23, 2.47]}, "next_atom_beyond_those_A": 2.59, "Voronoi_volume_A3": 10.5, "Bader_charge_e": -0.7}, "top_over_its_two_ends_eV": {"r²SCAN": [0.51, 0.92]}, "top_over_the_lowest_form_eV": {"r²SCAN": 1.55}}, {"hop": 4, "between_forms": ["D", "H"], "atoms_that_move_A": [["B", 1.91]], "B_at_the_top": {"height_A": -0.54, "neighbours_A": {"N": [1.95], "Mo": [2.15, 2.23, 2.43, 2.45], "Ti": [2.23, 2.46]}, "next_atom_beyond_those_A": 2.6, "Voronoi_volume_A3": 10.5, "Bader_charge_e": -0.7}, "top_over_its_two_ends_eV": {"r²SCAN": [0.96, 0.51]}, "top_over_the_lowest_form_eV": {"r²SCAN": 1.55}}], "lowest_route_along_[010]": {"hops_in_a_repeat": 10, "repeat_A": {"[010]": 6.3, "[-100]": 6.3}, "highest_hop": 4, "migration_barrier_eV": {"r²SCAN": 1.55, "PBEsol": 1.5, "RPBE": 1.45}}, "lowest_route_along_[-100]": {"hops_in_a_repeat": 10, "repeat_A": {"[010]": 6.3, "[-100]": 6.3}, "highest_hop": 4, "migration_barrier_eV": {"r²SCAN": 1.55, "PBEsol": 1.5, "RPBE": 1.45}}}], "result": {"in the perfect crystal": {"carried_in_r²SCAN_by": "B as an interstitial", "activation_energy_eV": {"r²SCAN": 1.28, "PBEsol": 1.24, "RPBE": 1.2}}, "along [010]": {"carried_in_r²SCAN_by": "B as an interstitial", "activation_energy_eV": {"r²SCAN": 1.71, "PBEsol": 1.58, "RPBE": 1.51}}, "along [-100]": {"carried_in_r²SCAN_by": "B as an interstitial", "activation_energy_eV": {"r²SCAN": 1.71, "PBEsol": 1.58, "RPBE": 1.51}}, "segregation_energy_eV_negative_if_bound": {"r²SCAN": -2.96, "PBEsol": -2.9, "RPBE": -2.63}, "easiest_top_over_the_lowest_state_in_the_perfect_crystal_eV": {"r²SCAN": -1.25, "PBEsol": -1.32, "RPBE": -1.12}, "easiest_direction_less_the_perfect_crystal_eV": {"r²SCAN": 0.42, "PBEsol": 0.34, "RPBE": 0.31}, "agreement": "The methods agree on the sign. In r²SCAN, PBEsol and RPBE the activation energy is higher along the interface. They span 0.11 eV, or 26% of the largest.", "with_the_segregation_energy_counted": {"about": "That difference plus the segregation energy is the change in the activation energy of the flux of B, while it's dilute and in equilibrium with the perfect crystal. A strongly bound one soon fills its sites, and then gains less.", "easiest_direction_less_the_perfect_crystal_eV": {"r²SCAN": -2.54, "PBEsol": -2.56, "RPBE": -2.32}, "agreement": "The methods agree on the sign. In r²SCAN, PBEsol and RPBE that flux has a lower activation energy along the interface. They span 0.24 eV, or 9% of the largest."}, "log10_rates": {"about": "The common logarithm of (kT/h) exp(−E/kT), per second, with that activation energy as E. The prefactor is assumed, and entropies and correlation are left out, so it may be off by a few powers of ten.", "at_100_C": {"easiest direction": {"r²SCAN": -10.2, "PBEsol": -8.4, "RPBE": -7.5, "spread": 2.7}, "perfect crystal": {"r²SCAN": -4.4, "PBEsol": -3.9, "RPBE": -3.3, "spread": 1.1}}, "at_400_C": {"easiest direction": {"r²SCAN": 0.3, "PBEsol": 1.3, "RPBE": 1.8, "spread": 1.5}, "perfect crystal": {"r²SCAN": 3.6, "PBEsol": 3.9, "RPBE": 4.2, "spread": 0.6}}}}, "structures": {"of": "B as an interstitial, at the interface, relaxed in r²SCAN", "cell_A": [[6.3013, 6.3013, 0.0], [-6.3013, 6.3013, 0.0], [-0.3913, -0.3913, 23.6406]], "interface_at_z_A": 11.82, "symbols": "Mo Mo Mo Mo Mo Mo Mo Mo Ti N Ti N Ti N Ti N Ti N Ti N Ti N Ti N Ti N Mo Mo Mo Mo Mo Mo Mo Mo Mo Mo Mo Mo Mo Mo Mo Mo Mo Mo Mo Mo Mo Mo Mo Mo Mo Mo Mo Mo Mo Mo Mo Mo Mo Mo Mo Mo Mo Mo Mo Mo Mo Mo Mo Mo Mo Mo Mo Mo Mo Mo Mo Mo Mo Mo Mo Mo Mo Mo Mo Mo Mo Mo Mo Mo Ti N Ti N Ti N Ti N Ti N Ti N Ti N Ti N Ti N Ti N Ti N Ti N Ti N Ti N Ti N Ti N Ti N Ti N Ti N Ti N Ti N Ti N Ti N Ti N Ti N Ti N Ti N Mo Mo B", "lowest_form_A": [[5.86, 5.15, 21.56], [5.78, -4.72, 21.58], [9.35, 1.66, 21.56], [2.71, -1.48, 21.5], [2.71, 1.81, 21.5], [9.28, -1.22, 21.51], [6.01, -1.49, 21.5], [6.02, 1.83, 21.51], [6.43, -4.07, 19.22], [6.33, -6.25, 19.46], [2.11, 0.07, 19.35], [2.19, -2.01, 19.34], [4.27, -2.09, 19.35], [4.25, -4.17, 19.46], [10.57, 0.07, 19.35], [10.54, -2.02, 19.36], [6.41, 4.2, 19.25], [6.34, 2.15, 19.35], [8.4, 2.21, 19.25], [8.48, 0.04, 19.36], [8.42, -2.08, 19.26], [2.19, 2.15, 19.35], [4.27, 2.18, 19.27], [4.27, 0.07, 19.15], [6.38, 0.07, 19.27], [6.35, -2.0, 19.35], [1.26, 0.18, 23.02], [7.54, -2.97, 22.98], [4.39, -2.94, 23.02], [4.39, 0.18, 22.94], [4.39, 3.32, 22.98], [10.68, 0.18, 23.17], [7.52, 0.19, 22.98], [7.53, 3.32, 22.99], [3.22, 2.14, 0.96], [9.49, -1.02, 0.97], [6.36, -1.0, 0.97], [6.35, 2.13, 0.97], [6.36, 5.28, 0.99], [6.37, -4.15, 0.98], [9.49, 2.15, 0.99], [3.21, -1.0, 0.97], [4.78, 3.7, 2.51], [11.08, 0.56, 2.56], [7.92, 0.56, 2.52], [7.93, 3.71, 2.52], [1.64, 0.56, 2.52], [7.93, -2.59, 2.51], [4.78, -2.58, 2.52], [4.78, 0.56, 2.5], [9.5, 2.13, 4.12], [3.21, -1.02, 4.12], [6.36, 5.27, 4.12], [6.36, -4.17, 4.1], [6.36, -1.01, 4.12], [6.36, 2.12, 4.13], [3.21, 2.13, 4.11], [9.51, -1.03, 4.12], [4.78, -2.6, 5.65], [4.78, 0.54, 5.68], [1.64, 0.54, 5.65], [7.94, -2.59, 5.65], [7.94, 0.54, 5.69], [7.93, 3.69, 5.68], [4.78, 3.69, 5.67], [11.07, 0.53, 5.66], [6.36, -1.0, 7.28], [6.36, 2.1, 7.26], [3.23, 2.11, 7.26], [9.51, -1.04, 7.26], [9.48, 2.11, 7.26], [3.2, -1.03, 7.26], [6.36, 5.22, 7.24], [6.36, -4.17, 7.16], [8.06, 0.44, 8.86], [8.02, 3.75, 8.82], [4.7, 3.75, 8.82], [11.24, 0.66, 8.73], [4.88, -2.73, 8.73], [4.65, 0.45, 8.86], [1.47, 0.66, 8.72], [7.84, -2.73, 8.73], [9.1, 2.16, 10.66], [2.28, -0.07, 11.0], [6.36, 4.51, 10.74], [6.36, -3.86, 10.69], [6.36, -0.72, 10.51], [6.37, 1.96, 10.05], [3.62, 2.17, 10.66], [10.44, -0.07, 11.01], [6.36, 2.16, 12.71], [6.36, 0.05, 12.86], [8.39, 0.13, 13.0], [8.47, -2.02, 13.04], [4.31, 4.21, 13.02], [4.24, 2.17, 12.86], [4.33, 0.13, 12.99], [4.25, -2.02, 13.03], [6.36, -2.03, 13.0], [6.36, -4.09, 12.94], [8.42, -4.11, 13.0], [2.15, 0.07, 13.02], [2.11, -2.1, 13.02], [8.48, 2.16, 12.88], [4.3, -4.12, 13.0], [10.57, 0.07, 13.03], [6.36, -6.16, 12.87], [6.36, 4.26, 12.9], [6.36, 0.09, 15.07], [6.36, -2.02, 15.09], [8.46, -2.02, 15.08], [2.17, 2.17, 15.08], [4.28, 2.17, 15.05], [4.25, 0.07, 15.05], [4.26, -2.03, 15.06], [4.25, -4.13, 15.09], [6.36, -4.13, 15.12], [0.06, 0.07, 15.08], [2.14, 0.07, 15.05], [2.16, -2.03, 15.08], [8.44, 2.17, 15.08], [8.47, 0.07, 15.08], [10.58, 0.07, 15.07], [10.56, -2.03, 15.08], [6.36, 4.26, 15.06], [6.36, 2.17, 15.02], [6.34, -2.01, 17.2], [6.36, -4.14, 17.19], [2.18, 2.14, 17.19], [2.14, 0.06, 17.21], [4.25, 0.06, 17.19], [4.26, -2.05, 17.21], [4.26, -4.16, 17.24], [10.57, 0.07, 17.23], [6.34, -6.24, 17.26], [6.36, 4.27, 17.18], [2.17, -2.01, 17.19], [8.46, 2.17, 17.19], [8.49, 0.07, 17.21], [8.46, -2.03, 17.19], [10.56, -2.0, 17.21], [4.26, 2.17, 17.18], [6.35, 2.15, 17.2], [6.37, 0.07, 17.19], [4.09, -1.91, 11.0], [8.62, -1.9, 11.0], [6.36, -5.98, 10.51]], "top_of_the_easiest_route_A": [[5.86, 5.15, 21.56], [5.78, -4.72, 21.58], [9.35, 1.66, 21.56], [2.71, -1.48, 21.5], [2.71, 1.81, 21.5], [9.28, -1.22, 21.51], [6.01, -1.49, 21.5], [6.02, 1.83, 21.51], [6.43, -4.07, 19.22], [6.33, -6.25, 19.46], [2.11, 0.07, 19.35], [2.19, -2.01, 19.34], [4.27, -2.09, 19.35], [4.25, -4.17, 19.46], [10.57, 0.07, 19.35], [10.54, -2.02, 19.36], [6.41, 4.2, 19.25], [6.34, 2.15, 19.35], [8.4, 2.21, 19.25], [8.48, 0.04, 19.36], [8.42, -2.08, 19.26], [2.19, 2.15, 19.35], [4.27, 2.18, 19.27], [4.27, 0.07, 19.15], [6.38, 0.07, 19.27], [6.35, -2.0, 19.35], [1.28, 0.18, 23.02], [7.56, -2.97, 22.98], [4.41, -2.94, 23.02], [4.41, 0.18, 22.94], [4.41, 3.31, 22.98], [10.7, 0.17, 23.16], [7.54, 0.18, 22.98], [7.55, 3.32, 22.99], [3.26, 2.13, 0.96], [9.53, -1.03, 0.96], [6.39, -1.01, 0.96], [6.38, 2.12, 0.96], [6.4, 5.27, 0.98], [6.4, -4.16, 0.98], [9.52, 2.14, 0.98], [3.25, -1.01, 0.96], [4.83, 3.68, 2.51], [11.13, 0.54, 2.55], [7.97, 0.54, 2.51], [7.98, 3.69, 2.51], [1.69, 0.54, 2.5], [7.98, -2.61, 2.5], [4.83, -2.6, 2.5], [4.83, 0.55, 2.49], [9.56, 2.11, 4.09], [3.27, -1.04, 4.11], [6.42, 5.24, 4.11], [6.42, -4.19, 4.09], [6.42, -1.04, 4.1], [6.42, 2.1, 4.12], [3.28, 2.11, 4.11], [9.57, -1.05, 4.1], [4.86, -2.62, 5.63], [4.86, 0.52, 5.67], [1.72, 0.51, 5.64], [8.02, -2.63, 5.64], [8.02, 0.51, 5.67], [8.02, 3.67, 5.66], [4.86, 3.67, 5.67], [11.16, 0.51, 5.64], [6.44, -1.04, 7.25], [6.45, 2.08, 7.25], [3.35, 2.08, 7.26], [9.62, -1.1, 7.23], [9.59, 2.07, 7.17], [3.31, -1.06, 7.24], [6.46, 5.19, 7.24], [6.45, -4.21, 7.15], [8.12, 0.32, 8.8], [8.12, 3.76, 8.78], [4.83, 3.71, 8.88], [11.35, 0.51, 8.66], [4.98, -2.71, 8.7], [4.77, 0.45, 8.87], [1.61, 0.64, 8.71], [7.92, -2.79, 8.71], [9.6, 1.97, 10.08], [2.27, -0.02, 11.03], [6.48, 4.72, 10.81], [6.48, -4.21, 10.54], [6.35, -0.81, 10.49], [6.63, 1.98, 10.06], [3.73, 2.15, 10.71], [10.5, -0.2, 11.0], [6.32, 2.22, 12.69], [6.33, 0.06, 12.83], [8.37, 0.17, 12.91], [8.43, -2.02, 13.03], [4.27, 4.23, 13.04], [4.23, 2.17, 12.86], [4.32, 0.1, 12.98], [4.22, -2.03, 13.02], [6.32, -2.08, 12.94], [6.32, -4.12, 12.88], [8.38, -4.12, 13.0], [2.13, 0.1, 13.06], [2.08, -2.0, 13.11], [8.39, 2.22, 13.03], [4.23, -4.14, 12.89], [10.53, 0.07, 13.02], [6.33, -6.16, 13.0], [6.31, 4.32, 12.97], [6.35, 0.1, 15.05], [6.34, -2.02, 15.06], [8.43, -2.02, 15.06], [2.14, 2.18, 15.08], [4.26, 2.17, 15.05], [4.24, 0.07, 15.04], [4.25, -2.04, 15.06], [4.23, -4.12, 15.07], [6.33, -4.12, 15.12], [0.03, 0.08, 15.1], [2.14, 0.09, 15.08], [2.14, -2.01, 15.15], [8.41, 2.19, 15.1], [8.44, 0.08, 15.05], [10.52, 0.1, 15.05], [10.53, -2.02, 15.09], [6.33, 4.26, 15.11], [6.33, 2.18, 15.05], [6.33, -2.01, 17.2], [6.34, -4.13, 17.19], [2.17, 2.15, 17.2], [2.13, 0.07, 17.22], [4.24, 0.06, 17.19], [4.25, -2.04, 17.21], [4.24, -4.15, 17.26], [10.55, 0.08, 17.22], [6.32, -6.23, 17.25], [6.34, 4.27, 17.2], [2.17, -2.01, 17.21], [8.45, 2.17, 17.2], [8.48, 0.07, 17.22], [8.45, -2.03, 17.18], [10.54, -2.0, 17.21], [4.25, 2.18, 17.18], [6.33, 2.15, 17.21], [6.36, 0.07, 17.18], [3.94, -1.97, 10.99], [8.6, -1.97, 11.0], [8.17, 3.05, 11.28]]}, "run_times": ["search for forms and paths on the learned potential PET-MAD, 13 runs (128 to 147 atoms): 2 to 2,159 s each on 8 vCPUs (AMD EPYC, Intel Xeon).", "search for forms and paths on the learned potential PET-MAD (147 atoms): 3,202 s on 16 vCPUs (AMD EPYC).", "r²SCAN relaxations of forms, paths and saddles in the DFT code, 27 runs (128 to 147 atoms): 233 to 6,210 s each on 8 vCPUs (AMD EPYC, Intel Xeon).", "r²SCAN single point, with a search for lower electronic states, in the DFT code, 16 runs (128 to 147 atoms): 34 to 84 s each on one H100.", "PBEsol stresses of the perfect crystal, for its lattice, in the DFT code (1 atoms): 5 s on 16 vCPUs (AMD EPYC).", "PBEsol single point, with a search for lower electronic states, in the DFT code, 8 runs (128 to 147 atoms): 26 to 31 s each on one H100.", "RPBE stresses of the perfect crystal, for its lattice, in the DFT code (1 atoms): 4 s on 16 vCPUs (AMD EPYC).", "RPBE single point, with a search for lower electronic states, in the DFT code, 8 runs (128 to 147 atoms): 18 to 42 s each on one H100.", "r²SCAN single point, with a search for lower electronic states, in the DFT code (146 atoms): 46 s on one H200.", "PBEsol single point, with a search for lower electronic states, in the DFT code (146 atoms): 37 s on one H200.", "RPBE single point, with a search for lower electronic states, in the DFT code (146 atoms): 33 s on one H200.", "r²SCAN single point, with a search for lower electronic states, in the DFT code (128 atoms): 387 s on 16 vCPUs (AMD EPYC).", "PBEsol single point, with a search for lower electronic states, in the DFT code (128 atoms): 217 s on 16 vCPUs (AMD EPYC).", "RPBE single point, with a search for lower electronic states, in the DFT code (128 atoms): 160 s on 16 vCPUs (AMD EPYC)."]}